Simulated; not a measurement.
{"series": "Diffusion of P along grain boundaries of Ni (fcc)", "what_changes": "the boundary", "about": "These values are gathered from the members' own records, and the series may have further members that aren't given here. A pair of members is compared in the methods that have both. The methods disagree on it if two put it in opposite orders, each by more than any stated margin, and it's otherwise too close to tell if one is within that margin. Signs are counted likewise. A percentage is null where the mean size is within the margin. Agreement between methods doesn't show that they're right.", "quantities": [{"quantity": "activation energy in the easiest direction, in eV", "methods_and_checks": ["Each activation energy counts from the lowest state in its own cell, so a boundary that binds the mover can have a higher one than the crystal and still carry more. H, B, C, N and O were made to travel only as interstitials. This sort missed its lab check, of activation energies in metals. Differences between guests in one metal were off by 0.41 eV, or 148% of their measured size. Differences between metals' self-diffusion were off by 0.50 eV, or 54% of their measured size. Most guests' measurements are of the triple product, which includes segregation, and were compared with the route's top over the guest in the perfect crystal. The median of three of our higher-energy boundaries stood for a polycrystal. Each was taken in its easiest direction, though a real polycrystal needs the harder ones too."], "members": [{"member": "Σ11 (113)[1-10] symmetric tilt boundary"}, {"member": "Σ3 (112)[1-10] symmetric tilt boundary"}, {"member": "Σ9 (221)[1-10] symmetric tilt boundary"}, {"member": "Σ5 (310)[001] symmetric tilt boundary"}, {"member": "Σ5 (210)[001] symmetric tilt boundary"}]}, {"quantity": "segregation energy of the lowest state, in eV (negative where it's bound)", "methods_and_checks": ["Each activation energy counts from the lowest state in its own cell, so a boundary that binds the mover can have a higher one than the crystal and still carry more. H, B, C, N and O were made to travel only as interstitials. This sort missed its lab check, of activation energies in metals. Differences between guests in one metal were off by 0.41 eV, or 148% of their measured size. Differences between metals' self-diffusion were off by 0.50 eV, or 54% of their measured size. Most guests' measurements are of the triple product, which includes segregation, and were compared with the route's top over the guest in the perfect crystal. The median of three of our higher-energy boundaries stood for a polycrystal. Each was taken in its easiest direction, though a real polycrystal needs the harder ones too."], "members": [{"member": "Σ11 (113)[1-10] symmetric tilt boundary"}, {"member": "Σ3 (112)[1-10] symmetric tilt boundary"}, {"member": "Σ9 (221)[1-10] symmetric tilt boundary"}, {"member": "Σ5 (310)[001] symmetric tilt boundary"}, {"member": "Σ5 (210)[001] symmetric tilt boundary"}]}, {"quantity": "activation energy in the easiest direction less the perfect crystal's, in eV", "methods_and_checks": ["Each activation energy counts from the lowest state in its own cell, so a boundary that binds the mover can have a higher one than the crystal and still carry more. H, B, C, N and O were made to travel only as interstitials. This sort missed its lab check, of activation energies in metals. Differences between guests in one metal were off by 0.41 eV, or 148% of their measured size. Differences between metals' self-diffusion were off by 0.50 eV, or 54% of their measured size. Most guests' measurements are of the triple product, which includes segregation, and were compared with the route's top over the guest in the perfect crystal. The median of three of our higher-energy boundaries stood for a polycrystal. Each was taken in its easiest direction, though a real polycrystal needs the harder ones too."], "members": [{"member": "Σ11 (113)[1-10] symmetric tilt boundary"}, {"member": "Σ3 (112)[1-10] symmetric tilt boundary"}, {"member": "Σ9 (221)[1-10] symmetric tilt boundary"}, {"member": "Σ5 (310)[001] symmetric tilt boundary"}, {"member": "Σ5 (210)[001] symmetric tilt boundary"}]}, {"quantity": "activation energy of that mover's dilute flux in the easiest direction less the perfect crystal's, in eV (with the segregation energy counted)", "methods_and_checks": ["Each activation energy counts from the lowest state in its own cell, so a boundary that binds the mover can have a higher one than the crystal and still carry more. H, B, C, N and O were made to travel only as interstitials. This sort missed its lab check, of activation energies in metals. Differences between guests in one metal were off by 0.41 eV, or 148% of their measured size. Differences between metals' self-diffusion were off by 0.50 eV, or 54% of their measured size. Most guests' measurements are of the triple product, which includes segregation, and were compared with the route's top over the guest in the perfect crystal. The median of three of our higher-energy boundaries stood for a polycrystal. Each was taken in its easiest direction, though a real polycrystal needs the harder ones too."], "members": [{"member": "Σ11 (113)[1-10] symmetric tilt boundary"}, {"member": "Σ3 (112)[1-10] symmetric tilt boundary"}, {"member": "Σ9 (221)[1-10] symmetric tilt boundary"}, {"member": "Σ5 (310)[001] symmetric tilt boundary"}, {"member": "Σ5 (210)[001] symmetric tilt boundary"}]}]}